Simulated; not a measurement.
{"formula": "MgPd6Si4", "space_group": "P-6m2", "property": "Bader charges", "method": {"name": "r²SCAN, with Bader's analysis of the density", "program": "our DFT code", "known_error": "In our tests on over 100 crystals, our DFT code's and VASP's mean charges of an element differed by 0.01 e in the median, and by about 0.3 e at most, in perchlorates, where our DFT code's match a calculation with all the electrons."}, "notes": ["Sites are numbered by element in the order of the structure's list, and are given only where an element's atoms differ by 0.05 e or more.", "A Bader charge is not an oxidation state: in a salt it's usually smaller, and in an alloy it also counts how the atoms share the space.", "Our own script averages the atoms' charges, and gives any maximum of the density on a bond between two like atoms of a non-metal or metalloid to those atoms.", "Electrons between the atoms, as in an electride, count as an atom's unless the density has a maximum there."], "values": {"mean_charges_e": {"Mg": 1.64, "Pd": -0.62, "Si": 0.51}, "charges_of_unlike_sites_e": {"Pd1": -0.46, "Pd2": -0.77, "Si1": 0.66, "Si2": 0.47}, "mean_basin_volumes_Å3": {"Mg": 6.3, "Pd": 17.6, "Si": 13.1}}, "structure": {"cell": {"a": 7.297, "c": 3.56}, "sites": [["Mg", "1a", 0, 0, 0], ["Pd", "3j", 0.5349, 0.4651, 0], ["Pd", "3k", 0.1933, 0.8067, 0.5], ["Si", "1c", "1/3", "2/3", 0], ["Si", "3k", 0.8142, 0.1858, 0.5]], "relaxed_in": "r²SCAN", "starting_structure": "a guess, made by putting other elements into another crystal's structure, and relaxing or resizing it with learned potentials"}, "ground_state": {"method": "r²SCAN", "program": "our DFT code", "energy_above_hull_meV_per_atom": 15, "magnetic_order": "none"}, "run_times": {"this_property": ["Our DFT code, r²SCAN single point with Bader charges (11 atoms, 686 k-points): 43 s on 4 vCPUs (AMD EPYC)."]}}